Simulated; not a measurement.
{"film": "amorphous In–Mg–Zn oxide (In:Mg:Zn = 3:1:2)", "defect": "an oxygen vacancy", "series": "Oxygen vacancies in amorphous In–Mg–Zn oxide (In:Mg:Zn = 3:1:2), from site to site", "method": "Plane-wave PAW DFT in our DFT code, at the one k-point (¼, ¼, ¼) and at the film's own fixed lattice. r²SCAN found the structures, with the middle of a smooth cutoff at 330 eV in the searches and then at 540 eV. HSE06, DD-PBE0 and HISS are single points at those structures, at 510 eV. DD-PBE0 has 1/ε∞ = 0.265 of exact exchange, by the film's calculated ε∞, and HISS is a double range-separated hybrid. An even number of electrons was relaxed without spin, and then tested for a lower magnetic state in r²SCAN, but in the hybrids only at saddles with a narrow gap. \"HSE06, relaxed\" is no single point, but has each structure converged again in HSE06. At each charge DFT relaxed starting structures about the site, and for a full shell that stayed there a learned potential proposed more. The lowest form at the site was taken, which needn't be the lowest in the cell. Where hops were searched, it then settled, step by step, into any lower minimum that it reaches with its electrons kept, either over less than 0.2 eV or, if that minimum is no hop away, by a way no higher than its lowest hop. Values are for the settled form unless they say otherwise. A vacancy lies at that O site of the perfect film which is left over when all O are matched to those by the least movement, so it can move while trapped electrons stay on some of the same metals. An ionised one often settles at another site, and its main level then includes that move. Annealing, which wasn't done, would let an ionised one find lower sites and the glass close up further about it, and so raise its levels. Where no other start held two electrons, some moved metals or an O by 1 to 3 Å to make room for them, and how fast such a form arises is unknown. A hop moves an O or H by over 1.5 Å to another site, or changes what an H is bonded to. It keeps any trapped electrons at every minimum and saddle on its way, and in r²SCAN has a barrier back of at least 0.15 eV. Its barrier is r²SCAN's highest saddle over the start, with no zero-point energy or correction for images. Where it has several, those within 0.1 eV of that one were tested too, and some lower ones, as where its prefactor is large. Its rate adds the waiting time over any of them that lengthens the wait by a quarter or more in some method. An untested one may still be the slowest. A rate is along that one way, and counts no time in any minimum but the start. A hop's end may fall further. A single hop may be undone, so these aren't the activation energies of diffusion. Climbing-image nudged elastic bands (NEBs) ran towards the likeliest neighbouring minima. A saddle was sought at each hump, and any that converged was relaxed down both sides, until saddles, or NEBs with no hump, joined the two ends, or a few rounds had run. The lowest hops found are given, with each sort of end in turn. Rates are from harmonic transition-state theory with quantum modes and no thermal expansion, times Skodje and Truhlar's tunnelling factor for a parabolic barrier. A prefactor is one saddle's rate divided by exp(−barrier/kT), so it includes the zero-point energy, which the barrier leaves out. Every method's rate has r²SCAN's prefactor, in which any other mode within 15 cm⁻¹ of zero counts as 15. The modes are the whole cell's, at the lower cutoff. Structures and charges are r²SCAN's. A metal counts as bonded to O and to H within 2.65 and 2.45 Å for In, 2.65 and 2.45 Å for Mg and 2.5 and 2.25 Å for Zn. A bond to O is broken or made if it passes that by 0.15 Å on both sides. Coordinates are in Å from the O, the vacant site, the H or the middle of two H.", "film's_making": "The film is modelled by 6 cubic and periodic cells of 162 atoms, with no surface and no hydrogen of their own. They're fully oxidised (In at +3, Mg at +2, Zn at +2), so no cation dopes them, and they have no carriers. A learned potential cooled each from a melt, at 30 K/ps from 1,900 to 700 K, at no pressure. Its cations began mixed at random, and cells so small can't show whether they would separate. 1 more of this film's cells was dropped for beginning to crystallise. r²SCAN relaxed the cells to zero pressure, though a cube keeps a shear stress, mostly of 1 to 2 GPa, and aged them: it put a vacancy (neutral, and +2) or a proton at each O, or a hydride beside each metal atom, relaxed, undid that and relaxed again, and kept forms that were over 0.04 eV lower with no O–O or metal–metal bond. A wider search can still find lower ones. A sputtered or ALD film isn't made so, and its structure may differ.", "known_errors": "A random sample of defects was repeated, across some tens of amorphous oxides of In or Sn with various other cations. At the same structures, 55 r²SCAN barriers differed in VASP by 0.04 eV (root mean square; 5% of their mean). Against the RPA at the same structures, 227 barriers differed by 14% of their mean in r²SCAN, 8% in HSE06, 7% in DD-PBE0 and 18% in HISS (root mean squares). On average r²SCAN's were 7% lower, and HISS's 7% higher. The following tests are of the same methods in amorphous In–Ga–Zn oxides, and not in this film. At 34 sites r²SCAN's search was repeated with twice the effort and another seed. Of their 50 lowest barriers, 37 stayed within 0.05 eV. The rest moved by a median of 24%, and three several-fold, mostly as the defect began in another form. At the full cutoff and with opposite finite differences, 12 hops' r²SCAN prefactors moved by 0.08 of a decade (root mean square; 20%), but the harmonic approximation itself wasn't tested. Converged again in cells eight times as large, in r²SCAN at the lower cutoff, 61 barriers moved by 0.10 eV (root mean square; 12% of their mean), and most where the defect rearranges the film widely. Nine more had saddles whose filled level lay over r²SCAN's conduction edge or within 0.3 eV of it, and at least four of those ionised. Even with their electrons kept at the defect, the nine fell by 25% on average (17% in HSE06 at those structures), and two by over 75%. ", "lab_check": "Nothing that this method gives for defects in this film has been checked against measurements. Against six measured amorphous oxides with Sn or Mg, HSE06's gaps were on average 31% too narrow, and HISS's and DD-PBE0's 12 and 15% off (root mean squares). What follows is of the same method in oxides of In, Ga and Zn alone. We found no measured barrier or rate that is known to be this defect's, so these values are unchecked. Models of films' anneals and transistors' drift that were built on like calculations have missed their tests against measurements.", "cell": {"atoms": "In36 Mg12 Zn24 O90", "side_Å": 12.78, "film's_density_g/cm³": 5.93}, "site": "cell 5, site 115 (In2Zn2), an O that was chosen at random, apart from its cell's others", "charges": [{"charge": "+2", "start": {"vacant_O_site_in_the_perfect_film,_which_isn't_the_chosen_one": {"its_metals_(and_how_many_O_each_has)": "Zn at 1.84 Å (4 O), Mg at 2.03 Å (5 O), In at 2.09 Å (5 O), In at 2.38 Å (5 O)", "Bader_charge_e": -1.36, "electron's_potential_energy_over_the_mean_at_O_eV": -0.09}}, "search": "21 relaxations at neighbouring places, 67 NEBs and 61 saddles", "hops": [{"hop": "the vacancy moves", "saddles_on_the_way": 3, "at_the_highest": "a rearrangement on the way", "film's_change": {"furthest_move": "O by 2.02 Å", "move_over_0.5_Å": "3 O and 5 Zn", "bonds_broken": "1 In–O and 6 Zn–O", "bonds_made": "1 Mg–O and 7 Zn–O"}, "saddle": {"its_unstable_mode_moves_most": "O", "moving_O's_metals": "Mg at 2.07 Å (5 O), In at 2.12 Å (4 O), In at 2.27 Å (5 O), Zn at 2.45 Å (5 O)", "atoms_within_3.5_Å_of_the_moving_O_xyz": "O 0.00 0.00 0.00; Mg -0.42 1.38 -1.48; In 1.59 1.11 0.85; In -0.96 -1.86 0.87; Zn 1.09 -1.50 -1.60; Zn -2.00 1.32 0.84; O 1.19 2.28 -0.74; O -2.59 -0.56 0.78; O -0.04 -2.79 -0.70; O 0.57 -1.78 2.23; O -1.63 2.77 -0.34; O -2.32 0.83 -2.14; O 3.19 -0.32 0.84", "imaginary_wavenumber_cm⁻¹": 147}, "end": {"metals_about_the_emptied_site": "In2Zn2"}, "end_over_the_start_eV": {"r²SCAN": 0.68, "HSE06": 0.76, "DD-PBE0": 0.78, "HISS": 0.91, "HSE06, relaxed": 0.75}, "barrier_eV": {"r²SCAN": 0.95, "HSE06": 1.06, "DD-PBE0": 1.08, "HISS": 1.28, "HSE06, relaxed": 1.06}, "barrier's_range_across_methods": {"eV": 0.33, "percent_of_their_mean": 31}, "zero-point_change_eV": -0.04, "rates": {"100 °C": {"prefactor_THz": 26.0, "log10_of_the_rate_per_second": {"r²SCAN": 0.6, "HSE06": -0.9, "DD-PBE0": -1.2, "HISS": -3.8, "HSE06, relaxed": -0.9}, "range_in_decades": 4.5}, "250 °C": {"prefactor_THz": 23.0, "log10_of_the_rate_per_second": {"r²SCAN": 4.2, "HSE06": 3.1, "DD-PBE0": 2.9, "HISS": 1.0, "HSE06, relaxed": 3.2}, "range_in_decades": 3.2}, "400 °C": {"prefactor_THz": 22.0, "log10_of_the_rate_per_second": {"r²SCAN": 6.3, "HSE06": 5.4, "DD-PBE0": 5.2, "HISS": 3.8, "HSE06, relaxed": 5.4}, "range_in_decades": 2.5}}}, {"hop": "the vacancy moves", "saddles_on_the_way": 4, "at_the_highest": "a rearrangement on the way", "film's_change": {"furthest_move": "O by 2.19 Å", "move_over_0.5_Å": "8 O, 5 Zn and 2 In", "bonds_broken": "4 In–O, 1 Mg–O and 4 Zn–O", "bonds_made": "2 In–O, 2 Mg–O and 4 Zn–O"}, "saddle": {"its_unstable_mode_moves_most": "O", "moving_O's_metals": "Mg at 1.98 Å (5 O), Mg at 2.02 Å (5 O), In at 2.13 Å (5 O)", "atoms_within_3.5_Å_of_the_moving_O_xyz": "O 0.00 0.00 0.00; Mg -0.94 0.08 1.75; Mg -0.21 -1.41 -1.43; In 2.07 0.24 -0.41; Zn 0.76 -2.13 1.19; Zn -1.15 2.29 -0.38; O 1.50 -0.58 -2.26; O 0.67 0.86 2.65; O -0.70 -1.86 2.24; O -2.83 -0.32 1.09; O -2.08 -0.67 -2.13; O 2.51 -1.69 0.58; O 2.56 1.92 0.68; O 0.21 -3.31 -0.30; O -0.75 2.44 -2.22", "imaginary_wavenumber_cm⁻¹": 117}, "end": {"metals_about_the_emptied_site": "In2MgZn"}, "end_over_the_start_eV": {"r²SCAN": 0.72, "HSE06": 0.76, "DD-PBE0": 0.78, "HISS": 0.84, "HSE06, relaxed": 0.74}, "barrier_eV": {"r²SCAN": 0.95, "HSE06": 0.98, "DD-PBE0": 0.99, "HISS": 1.05, "HSE06, relaxed": 0.96}, "barrier's_range_across_methods": {"eV": 0.1, "percent_of_their_mean": 11}, "zero-point_change_eV": 0.0, "rates": {"100 °C": {"prefactor_THz": 100.0, "log10_of_the_rate_per_second": {"r²SCAN": 1.2, "HSE06": 0.8, "DD-PBE0": 0.6, "HISS": -0.2, "HSE06, relaxed": 1.1}, "range_in_decades": 1.4}, "250 °C": {"prefactor_THz": 120.0, "log10_of_the_rate_per_second": {"r²SCAN": 4.9, "HSE06": 4.7, "DD-PBE0": 4.5, "HISS": 3.9, "HSE06, relaxed": 4.8}, "range_in_decades": 1.0}, "400 °C": {"prefactor_THz": 120.0, "log10_of_the_rate_per_second": {"r²SCAN": 7.0, "HSE06": 6.8, "DD-PBE0": 6.7, "HISS": 6.2, "HSE06, relaxed": 6.9}, "range_in_decades": 0.8}}}, {"hop": "the vacancy moves", "saddles_on_the_way": 3, "film's_change": {"furthest_move": "O by 2.08 Å", "move_over_0.5_Å": "7 O, 3 Zn, 1 In and 1 Mg", "bonds_broken": "4 In–O, 1 Mg–O and 2 Zn–O", "bonds_made": "3 In–O, 2 Mg–O and 4 Zn–O"}, "saddle": {"its_unstable_mode_moves_most": "O", "moving_O's_metals": "Mg at 1.94 Å (4 O), In at 1.99 Å (4 O)", "atoms_within_3.5_Å_of_the_moving_O_xyz": "O 0.00 0.00 0.00; Mg -1.79 0.16 -0.73; In 0.52 -0.11 1.92; Zn -0.06 -2.55 -0.92; O -1.02 0.24 -2.52; In 1.13 0.18 -2.67; O 1.51 -1.76 -1.81; In 0.37 2.98 -0.38; O -1.33 -0.90 2.59; O 1.64 1.94 -1.72; O -2.76 1.45 0.55; O 1.96 -1.71 1.84; O 1.92 2.34 1.05; Mg 3.00 1.41 -0.34; In 2.67 -2.23 -0.10", "imaginary_wavenumber_cm⁻¹": 140}, "end": {"metals_about_the_emptied_site": "In2Mg"}, "end_over_the_start_eV": {"r²SCAN": 0.2, "HSE06": 0.25, "DD-PBE0": 0.26, "HISS": 0.33, "HSE06, relaxed": 0.23}, "barrier_eV": {"r²SCAN": 1.04, "HSE06": 1.08, "DD-PBE0": 1.09, "HISS": 1.17, "HSE06, relaxed": 1.07}, "barrier's_range_across_methods": {"eV": 0.14, "percent_of_their_mean": 12}, "zero-point_change_eV": -0.01, "rates": {"100 °C": {"prefactor_THz": 47.0, "log10_of_the_rate_per_second": {"r²SCAN": -0.3, "HSE06": -1.0, "DD-PBE0": -1.1, "HISS": -2.2, "HSE06, relaxed": -0.7}, "range_in_decades": 1.8}, "250 °C": {"prefactor_THz": 52.0, "log10_of_the_rate_per_second": {"r²SCAN": 3.7, "HSE06": 3.3, "DD-PBE0": 3.2, "HISS": 2.4, "HSE06, relaxed": 3.5}, "range_in_decades": 1.3}, "400 °C": {"prefactor_THz": 54.0, "log10_of_the_rate_per_second": {"r²SCAN": 6.0, "HSE06": 5.6, "DD-PBE0": 5.5, "HISS": 5.0, "HSE06, relaxed": 5.8}, "range_in_decades": 1.0}}}]}, {"charge": "0", "start": {"vacant_O_site_in_the_perfect_film": {"its_metals_(and_how_many_O_each_has)": "Zn at 2.07 Å (5 O), Zn at 2.14 Å (4 O), In at 2.14 Å (5 O), In at 2.16 Å (5 O)", "Bader_charge_e": -1.27, "electron's_potential_energy_over_the_mean_at_O_eV": -0.84}, "trapped_electrons": {"of_the_highest_filled_level": "In with 4 O has 18% (and gains 0.67 e), In with 4 O has 10% (and gains 0.39 e), Zn with 4 O has 5% (and gains 0.12 e)", "closest_of_those_metals": "In–Zn at 2.73 Å, against 2.88 in the perfect film"}}, "search": "14 relaxations at neighbouring places, 17 NEBs and 21 saddles", "ionising": "It can give electrons to the conduction band. In r²SCAN the lowest such way found has its top 0.66 eV over the start. That is only an upper bound, and has no rate, since the band lies well over its true edge at this k-point. That way is lower than any hop that was found at this charge, so in r²SCAN it would probably ionise first.", "hops": [{"hop": "the vacancy moves", "saddles_on_the_way": 2, "film's_change": {"furthest_move": "O by 3.21 Å", "move_over_0.5_Å": "2 O", "bonds_broken": "3 In–O", "bonds_made": "1 In–O and 2 Zn–O"}, "saddle": {"its_unstable_mode_moves_most": "O", "moving_O's_metals": "In at 1.99 Å (4 O), Zn at 2.00 Å (5 O), Zn at 2.02 Å (4 O)", "atoms_within_3.5_Å_of_the_moving_O_xyz": "O 0.00 0.00 0.00; In -1.62 0.72 -0.90; Zn 1.98 -0.01 -0.24; Zn -0.06 -1.44 1.41; O 1.77 -0.90 1.76; In 0.92 -1.33 -2.46; O 2.46 1.73 0.59; O 1.96 0.67 -2.29; O -1.34 -0.87 2.82; In 0.75 3.12 0.47; O -3.24 0.23 0.33", "imaginary_wavenumber_cm⁻¹": 181}, "end": {"trapped_electrons": {"of_the_highest_filled_level": "In with 4 O has 19% (and gains 0.61 e), In with 5 O has 14% (and gains 0.41 e)", "closest_of_those_metals": "In–In at 3.02 Å, against 3.46 in the perfect film"}, "metals_about_the_emptied_site": "In3"}, "end_over_the_start_eV": {"r²SCAN": -0.12, "HSE06": -0.13, "DD-PBE0": -0.11, "HISS": -0.01, "HSE06, relaxed": -0.15}, "barrier_eV": {"r²SCAN": 0.97, "HSE06": 1.08, "DD-PBE0": 1.17, "HISS": 1.45, "HSE06, relaxed": 1.07}, "barrier's_range_across_methods": {"eV": 0.48, "percent_of_their_mean": 41}, "zero-point_change_eV": -0.06, "rates": {"100 °C": {"prefactor_THz": 29.0, "log10_of_the_rate_per_second": {"DD-PBE0": -2.3, "HISS": -6.1}, "range_in_decades": 3.8}, "250 °C": {"prefactor_THz": 23.0, "log10_of_the_rate_per_second": {"DD-PBE0": 2.1, "HISS": -0.6}, "range_in_decades": 2.7}, "400 °C": {"prefactor_THz": 21.0, "log10_of_the_rate_per_second": {"DD-PBE0": 4.6, "HISS": 2.5}, "range_in_decades": 2.1}}, "notes": ["At the saddle, in r²SCAN, HSE06 and relaxed HSE06, the highest filled level lies over the conduction edge or within 0.3 eV of it, so in a larger cell the band may take its electrons."]}], "notes": ["The search went on past any minimum in which its electrons stayed on the same two metals, or in the same lone pair of a Sn, Sb or Ge, and counted that as its own site."]}], "note_on_the_runs": "A run of rough relaxations has up to four, with the time of all and the steps of the longest.", "run_times": ["rough r²SCAN relaxations of a search, in our DFT code, 11 runs (161 atoms): 90 to 1,649 s each on 4 vCPUs (AMD EPYC, Intel Xeon).", "rough r²SCAN bands, with their saddles and descents, in our DFT code, 84 runs (161 atoms): 127 to 6,833 s each on 4 vCPUs (AMD EPYC, Intel Xeon).", "r²SCAN saddle search and single point, in our DFT code, 6 runs (161 atoms): 225 to 434 s each on 8 vCPUs (AMD EPYC, Intel Xeon).", "single points in HSE06, DD-PBE0, HISS, with the search for lower states, in our DFT code, 8 runs (161 atoms): 39 to 114 s each on one H100.", "HSE06 saddle search and single point, in our DFT code, 4 runs (161 atoms): 29 to 46 s each on one H100.", "r²SCAN relaxation and single point, in our DFT code, 4 runs (161 atoms): 243 to 512 s each on 8 vCPUs (AMD EPYC, Intel Xeon).", "HSE06 relaxation and single point, in our DFT code, 4 runs (161 atoms): 21 to 22 s each on one H100.", "the whole cell's rough r²SCAN force constants, by finite differences, in our DFT code, 7 runs (161 atoms): 179 to 215 s each on one H100.", "single points in r²SCAN, HSE06, DD-PBE0, HISS, with the search for lower states, in our DFT code, 2 runs (161 atoms): 39 to 58 s each on one H100."]}